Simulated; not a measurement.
{"material": "P-3m1 Ni₂In₃(0001) on R-3c Ga₂O₃(0001)", "family": "metals on semiconductors and insulators", "design": {"substrate": "Ga2O3 R-3c", "film": "Ni2In3", "fit": 1}, "method": "One abrupt interface between two stoichiometric slabs in vacuum, at 0 K, with the film strained to the substrate. Indices are on the axes of each space group's standard setting. Each crystal was relaxed beforehand in r²SCAN+rVV10 in VASP. The learned potential PET-MAD ranked its faces and endings, and with D3 chose the arrangement, and but for magnetic metals and some other magnets set the film's thinning and inner displacements and each slab's far face, which DFT holds as they are. r²SCAN+rVV10 in our DFT code (PAW, 480 eV, dipole correction) relaxed up to 6 Å on each side of the interface, and the same atoms of each slab alone, for up to three pairs of endings. The values are those of the pair with the highest work of separation less the cost of its two cuts, which is the potential's less what the bare slabs gain in DFT. Band edges are those of the unstrained bulk crystals in HSE06, plus any spin–orbit shift from r²SCAN in VASP, lined up by the atoms' potentials in each slab's middle, and followed to the interface along any field there.", "check_against_measurements": {"summary": "The barriers were compared with published measurements on 249 pairs, whatever face was measured and with a pair's two barriers related by its measured gap, and were 0.45 eV off for electrons and 0.53 for holes (root mean square), with the largest misses on wide gaps. Their differences between two substrates under one metal beat predicting none, though for electrons only narrowly without the gaps of over 5 eV, but those between two metals on one substrate didn't: they were 0.44 eV off against 0.38, though 70% of those measured at 0.2 eV or more had the right sign. The works were compared with those of 62 pairs, mostly from liquid drops on ceramics or glass and then raised by 28% (the median by which the solid metals' calculated surface energies exceed their liquids' measured surface tensions), and were 0.76 J/m² too high on average, most of all on nitrides, SiC and diamond, and their differences were worse than predicting none (1.04 against 0.54 J/m²). The dipole is unchecked. Where two metals' barriers were calculated to differ by 0.65 eV or more, the measured difference was typically a third of that, so a ranking of metals is the calculation's, and may not hold in real contacts. The 25 electron barriers that were calculated at 0.6 eV or less, with 1.5 eV or more for holes, were 0.5 eV too low on average. About a fifth of the library was added after this comparison: most of its magnets, ordered alloys and semimetals, every crystal of over 24 atoms, and those with Pr, Nd or a noble gas. Eleven electron barriers with those metals, seven of them Cr's, were then 0.77 eV off, or 0.43 without Cr on BN, which was 2.2 eV too low. Three more were stopped unfinished.", "properties": {"electron barrier": {"bar": "missed, with an error in a change of substrate of 0.63 eV, against a bar of 0.40 and 1.31 for predicting no change", "least_change_taken_as_resolved": "0.65 eV"}, "hole barrier": {"bar": "missed, with an error in a change of substrate of 0.80 eV, against a bar of 0.40 and 1.71 for predicting no change", "least_change_taken_as_resolved": "0.8 eV"}}, "failed": {"a barrier's change between two metals on one substrate": "an error of 0.44 eV, against a bar of 0.40 and 0.38 for predicting no change", "work of separation": "an error in a change of 1.04 J/m², against a bar of 0.45 and 0.54 for predicting no change"}}, "known_limit": "Against measurements of liquid metals on crystals with a gap, this method's works of separation did worse than predicting no change. They are those of ideal, clean faces, and can be many times the measured ones, above all on diamond, SiC and nitrides. Our DFT code often warns that a k-mesh, which is shifted off Γ, lacks the crystal's symmetry. For 107 bulk crystals with that warning, the HSE06 gaps were within 0.1 eV of VASP's. Its effect on the slabs is untested.", "warnings": ["Nothing tests how far the two crystals would react in time, or whether this interface could be grown. Other faces, endings or oxygen contents can give very different values."], "substrate": {"formula": "Ga2O3", "space_group": "R-3c", "lattice_lengths_A": [4.985, 4.985, 13.421], "face": "(0001)", "cells_in_the_ending": 1, "outer_planes_before_relaxing": "Ga, O₃ at 0.8 Å, Ga at 1.6 Å, Ga at 2.2 Å", "on_the_relaxed_bare_face": "each element's outermost atom lies at a depth of 0.0 Å for Ga and 0.1 Å for O", "hse06_gap_eV": 4.63, "r2scan_rvv10_gap_without_spin_orbit_coupling_eV": 3.53, "spin_orbit_coupling_included": true, "bare_ionisation_energy_eV": 7.95, "bare_electron_affinity_eV": 3.31}, "film": {"formula": "Ni2In3", "space_group": "P-3m1", "lattice_lengths_A": [4.377, 4.377, 5.264], "face": "(0001)", "cells_in_the_ending": 1, "outer_planes_before_relaxing": "In, Ni at 1.1 Å, In at 1.9 Å, Ni at 2.6 Å", "on_the_relaxed_bare_face": "each element's outermost atom lies at a depth of 0.0 Å for In and 1.1 Å for Ni", "note": "The lattice lengths are the unstrained crystal's, and the bare levels the strained film's.", "bare_work_function_eV": 4.33}, "fit": "4 cells of Ni₂In₃(0001) on 3 of Ga₂O₃(0001), with [1-210] along [10-10], in 64.6 Å² and 180 atoms; the film is strained by −1.4% and −1.4% in the plane and +1.1% along its normal", "values": {"electron_barrier_eV": 1.24, "hole_barrier_eV": 3.39, "work_of_separation_J_per_m2": 1.19, "shortest_distance_across_A": 2.23, "interface_dipole_eV": -0.23}, "standard_errors": {}, "definitions": {"electron_barrier_eV": "The substrate's conduction edge less the Fermi level.", "hole_barrier_eV": "The Fermi level less the substrate's valence edge.", "work_of_separation_J_per_m2": "The energy to part the interface into two relaxed slabs, with the film still strained.", "shortest_distance_across_A": "The shortest distance between an atom of the substrate and one of the film.", "interface_dipole_eV": "How far joining raises the film's levels against the substrate's, from where a common vacuum level puts them."}, "search": ["the learned potential PET-MAD, with D3's dispersion, relaxed 32 placings, and has a work of separation of 1.28 J/m² for this one", "Ga₂O₃ ends, before relaxing and in one cell of its face, in Ga, O₃ at 0.8 Å, Ga at 1.6 Å, Ga at 2.2 Å", "Ni₂In₃ ends, before relaxing and in one cell of its face, in In, Ni at 1.1 Å, In at 1.9 Å, Ni at 2.6 Å"], "other_endings": [], "bonding": "shortest distance across 2.23 Å (In–O, the film's atom first); contacts within 1.17 times their covalent radii and 0.7 Å of both atoms' shortest: In–O 9.3 per nm² at 2.23–2.26 Å, Ni–Ga 4.6 per nm² at 2.48–2.49 Å, In–Ga 9.3 per nm² at 2.74–3.03 Å", "structure": {"cell_A": [[0.0, 8.635, 0.0], [-7.478, -4.318, 0.0], [0.0, 0.0, 46.08]], "symbols": "Ga O O O Ga Ga O O O Ga Ga O O O Ga Ga O O O Ga Ga O O O Ga Ga O O O Ga Ga O O O Ga Ga O O O Ga Ga O O O Ga Ga O O O Ga Ga O O O Ga Ga O O O Ga Ga O O O Ga Ga O O O Ga Ga O O O Ga Ga O O O Ga Ga O O O Ga Ga O O O Ga Ga O O O Ga Ga O O O Ga Ga O O O Ga Ga O O O Ga Ga O O O Ga Ga O O O Ga In Ni In Ni In In Ni In Ni In In Ni In Ni In In Ni In Ni In In Ni In Ni In In Ni In Ni In In Ni In Ni In In Ni In Ni In In Ni In Ni In In Ni In Ni In In Ni In Ni In In Ni In Ni In", "substrate_atoms": 120, "positions_from_the_learned_potential_A": [[-4.99, 2.88, 6.94], [-3.22, 2.94, 7.08], [-5.92, 4.38, 7.08], [-0.83, 1.32, 7.08], [-2.49, 1.44, 7.97], [-2.49, 4.32, 8.32], [-1.73, 2.78, 9.32], [-4.03, 1.43, 9.32], [-1.72, 0.11, 9.32], [-4.99, 2.88, 10.17], [-2.49, 1.44, 10.74], [-5.74, 1.57, 11.57], [-3.47, 2.88, 11.57], [-5.74, 4.19, 11.57], [-2.49, 4.32, 12.39], [-4.99, 2.88, 12.98], [-4.23, 1.31, 13.8], [-4.01, 4.32, 13.8], [-1.74, 3.01, 13.8], [-2.49, 1.44, 14.63], [-2.49, 4.32, 15.22], [-3.25, 0.13, 16.04], [-0.98, 1.44, 16.04], [-3.25, 2.75, 16.04], [-4.99, 2.88, 16.86], [-2.49, 1.44, 17.45], [-4.24, 4.18, 18.27], [-6.5, 2.87, 18.32], [-4.24, 1.56, 18.3], [-2.49, 4.32, 18.98], [-5.01, 2.87, 19.7], [-3.26, 2.96, 20.44], [-5.97, 4.33, 20.56], [-0.76, 1.3, 20.56], [-2.51, 1.45, 21.39], [-2.49, 4.32, 21.68], [-1.85, 2.8, 22.61], [-4.1, 1.46, 22.93], [-1.71, 0.03, 22.84], [-4.88, 3.14, 23.55], [-0.0, 2.88, 6.94], [-5.71, -1.38, 7.08], [-0.94, 4.38, 7.08], [-3.32, 5.63, 7.08], [-4.99, 5.76, 7.97], [-4.99, 0.0, 8.32], [-4.22, -1.54, 9.32], [-6.53, -2.88, 9.32], [-4.21, 4.42, 9.32], [-0.0, 2.88, 10.17], [-4.99, -2.88, 10.74], [-0.76, 1.57, 11.57], [-5.97, -1.44, 11.57], [-0.76, 4.19, 11.57], [-4.99, -0.0, 12.39], [-0.0, 2.88, 12.98], [-6.72, -3.01, 13.8], [-6.5, -0.0, 13.8], [-4.23, -1.31, 13.8], [-4.99, 5.76, 14.63], [-4.99, -0.0, 15.22], [-5.74, 4.45, 16.04], [-3.47, 5.76, 16.04], [-5.74, -1.57, 16.04], [-0.0, 2.88, 16.86], [-4.99, 5.76, 17.45], [-6.71, -0.13, 18.3], [-1.5, 2.87, 18.27], [-6.71, -2.75, 18.32], [-4.99, -0.0, 19.11], [-7.46, -1.46, 19.7], [-5.73, -1.31, 20.6], [-0.94, 4.33, 20.44], [-3.28, 5.66, 20.44], [-4.97, 5.76, 21.39], [-4.99, 0.0, 21.98], [-4.16, -1.5, 22.92], [-6.6, -2.84, 22.84], [-4.12, 4.52, 22.62], [-0.29, 2.84, 23.55], [-2.49, 7.2, 6.94], [-0.73, 7.26, 7.08], [-3.43, 0.06, 7.08], [-5.82, 1.32, 7.08], [-0.0, 5.76, 7.97], [-0.0, 0.0, 8.32], [-6.71, 2.78, 9.32], [-1.54, 5.75, 9.32], [-6.7, 0.11, 9.32], [-2.49, -1.44, 10.17], [-0.0, 5.76, 10.74], [-3.25, 5.89, 11.57], [-0.98, 7.2, 11.57], [-3.25, -0.13, 11.57], [-0.0, 8.64, 12.39], [-2.49, 7.2, 12.98], [-1.74, 5.63, 13.8], [-1.51, -0.0, 13.8], [-6.72, 3.01, 13.8], [-0.0, 5.76, 14.63], [-0.0, 8.64, 15.22], [-0.76, 4.45, 16.04], [-5.97, 1.44, 16.04], [-0.76, 7.07, 16.04], [-2.49, 7.2, 16.86], [-0.0, 5.76, 17.45], [-1.74, -0.12, 18.32], [-4.01, -1.43, 18.3], [-1.73, 5.9, 18.27], [-7.48, -4.32, 19.11], [-2.49, -1.42, 19.7], [-0.74, 7.32, 20.56], [-3.47, 0.01, 20.6], [-5.74, 1.31, 20.61], [-0.0, 5.74, 21.38], [-7.48, 4.32, 21.93], [-6.64, 2.82, 22.84], [-1.5, 5.63, 22.61], [-6.69, 0.04, 22.93], [-2.31, 6.98, 23.54], [-1.24, 2.17, 39.14], [-6.23, -2.15, 38.05], [-7.48, -4.31, 37.31], [-1.25, 2.17, 36.44], [-6.23, -2.15, 35.4], [-1.25, 2.17, 33.84], [-6.23, -2.15, 32.72], [-0.0, 0.01, 31.96], [-1.25, 2.17, 31.2], [-6.24, -2.15, 30.08], [-1.2, 2.07, 28.52], [-6.24, -2.22, 27.31], [-7.48, -4.31, 26.27], [-1.12, 2.3, 25.84], [-5.35, -2.34, 24.58], [-4.98, 4.33, 39.14], [-2.49, 4.33, 38.05], [-3.74, 2.17, 37.31], [-4.99, 4.33, 36.44], [-2.49, 4.33, 35.4], [-4.99, 4.32, 33.84], [-2.5, 4.33, 32.72], [-3.74, 2.17, 31.96], [-4.99, 4.33, 31.2], [-2.5, 4.32, 30.08], [-5.09, 4.33, 28.52], [-2.49, 4.33, 27.57], [-3.76, 2.17, 26.91], [-4.93, 4.14, 25.84], [-2.49, 4.32, 24.99], [-1.24, 6.49, 39.14], [-6.23, 2.17, 38.05], [-7.48, 0.01, 37.31], [-1.25, 6.49, 36.44], [-6.23, 2.17, 35.4], [-1.25, 6.48, 33.84], [-6.23, 2.17, 32.72], [-0.0, 4.32, 31.96], [-1.25, 6.48, 31.2], [-6.24, 2.17, 30.08], [-1.2, 6.57, 28.51], [-6.28, 2.2, 27.31], [-7.48, -0.01, 26.92], [-1.44, 6.54, 25.83], [-6.84, 1.5, 24.58], [-4.98, 0.01, 39.14], [-2.49, 0.01, 38.05], [-3.74, -2.15, 37.31], [-4.99, 0.01, 36.44], [-2.49, 0.01, 35.4], [-4.99, 0.01, 33.84], [-2.5, 0.01, 32.72], [-3.74, -2.15, 31.96], [-4.99, 0.01, 31.2], [-2.5, 0.01, 30.08], [-4.99, 0.01, 28.6], [-2.43, 0.03, 27.31], [-3.73, -2.14, 26.92], [-4.99, 0.01, 26.06], [-2.77, 0.85, 24.59]], "relaxed_positions_A": [[-4.99, 2.88, 6.94], [-3.22, 2.94, 7.08], [-5.92, 4.38, 7.08], [-0.83, 1.32, 7.08], [-2.49, 1.44, 7.97], [-2.49, 4.32, 8.32], [-1.73, 2.78, 9.32], [-4.03, 1.43, 9.32], [-1.72, 0.11, 9.32], [-4.99, 2.88, 10.17], [-2.49, 1.44, 10.74], [-5.74, 1.57, 11.57], [-3.47, 2.88, 11.57], [-5.74, 4.19, 11.57], [-2.49, 4.32, 12.39], [-4.99, 2.88, 12.98], [-4.23, 1.31, 13.8], [-4.01, 4.32, 13.8], [-1.74, 3.01, 13.8], [-2.49, 1.44, 14.63], [-2.49, 4.32, 15.22], [-3.25, 0.13, 16.04], [-0.98, 1.44, 16.04], [-3.25, 2.75, 16.04], [-4.99, 2.88, 16.86], [-2.49, 1.44, 17.45], [-4.24, 4.18, 18.24], [-6.5, 2.88, 18.3], [-4.24, 1.56, 18.27], [-2.49, 4.32, 18.98], [-5.01, 2.88, 19.7], [-3.25, 2.96, 20.41], [-5.97, 4.33, 20.54], [-0.77, 1.3, 20.54], [-2.52, 1.44, 21.4], [-2.49, 4.32, 21.66], [-1.84, 2.81, 22.58], [-4.07, 1.46, 22.87], [-1.73, 0.03, 22.81], [-4.87, 3.15, 23.54], [-0.0, 2.88, 6.94], [-5.71, -1.38, 7.08], [-0.94, 4.38, 7.08], [-3.32, 5.63, 7.08], [-4.99, 5.76, 7.97], [-4.99, 0.0, 8.32], [-4.22, -1.54, 9.32], [-6.53, -2.88, 9.32], [-4.21, 4.42, 9.32], [-0.0, 2.88, 10.17], [-4.99, -2.88, 10.74], [-0.76, 1.57, 11.57], [-5.97, -1.44, 11.57], [-0.76, 4.19, 11.57], [-4.99, 0.0, 12.39], [0.0, 2.88, 12.98], [-6.72, -3.01, 13.8], [-6.5, 0.0, 13.8], [-4.23, -1.31, 13.8], [-4.99, 5.76, 14.63], [-4.99, 0.0, 15.22], [-5.74, 4.45, 16.04], [-3.47, 5.76, 16.04], [-5.74, -1.57, 16.04], [0.0, 2.88, 16.86], [-4.99, 5.76, 17.45], [-6.71, -0.13, 18.27], [-1.5, 2.87, 18.24], [-6.72, -2.75, 18.29], [-4.99, -0.0, 19.11], [-7.47, -1.46, 19.7], [-5.74, -1.31, 20.57], [-0.94, 4.34, 20.41], [-3.29, 5.65, 20.41], [-4.97, 5.78, 21.4], [-4.98, 0.0, 21.97], [-4.18, -1.52, 22.87], [-6.59, -2.84, 22.81], [-4.12, 4.51, 22.58], [-0.3, 2.84, 23.53], [-2.49, 7.2, 6.94], [-0.73, 7.26, 7.08], [-3.43, 0.06, 7.08], [-5.82, 1.32, 7.08], [-0.0, 5.76, 7.97], [-0.0, 0.0, 8.32], [-6.71, 2.78, 9.32], [-1.54, 5.75, 9.32], [-6.7, 0.11, 9.32], [-2.49, -1.44, 10.17], [-0.0, 5.76, 10.74], [-3.25, 5.89, 11.57], [-0.98, 7.2, 11.57], [-3.25, -0.13, 11.57], [0.0, 8.64, 12.39], [-2.49, 7.2, 12.98], [-1.74, 5.63, 13.8], [-1.51, 0.0, 13.8], [-6.72, 3.01, 13.8], [0.0, 5.76, 14.63], [0.0, 8.64, 15.22], [-0.76, 4.45, 16.04], [-5.97, 1.44, 16.04], [-0.76, 7.07, 16.04], [-2.49, 7.2, 16.86], [0.0, 5.76, 17.45], [-1.74, -0.13, 18.3], [-4.01, -1.42, 18.27], [-1.74, 5.9, 18.24], [-7.48, -4.32, 19.12], [-2.48, -1.42, 19.7], [-0.74, 7.32, 20.54], [-3.47, 0.0, 20.57], [-5.75, 1.31, 20.57], [0.01, 5.74, 21.4], [-7.48, 4.32, 21.93], [-6.64, 2.81, 22.81], [-1.51, 5.64, 22.58], [-6.71, 0.06, 22.87], [-2.32, 6.96, 23.54], [-1.24, 2.17, 39.18], [-6.22, -2.15, 38.09], [-7.47, -4.31, 37.35], [-1.24, 2.17, 36.48], [-6.23, -2.15, 35.44], [-1.24, 2.16, 33.88], [-6.23, -2.15, 32.75], [0.01, 0.0, 32.0], [-1.24, 2.16, 31.24], [-6.23, -2.15, 30.12], [-1.19, 2.07, 28.52], [-6.23, -2.21, 27.34], [-7.47, -4.31, 26.28], [-1.09, 2.31, 25.82], [-5.39, -2.29, 24.61], [-4.97, 4.33, 39.18], [-2.48, 4.33, 38.09], [-3.73, 2.17, 37.35], [-4.98, 4.32, 36.48], [-2.49, 4.32, 35.44], [-4.98, 4.32, 33.88], [-2.49, 4.32, 32.75], [-3.73, 2.16, 32.0], [-4.98, 4.32, 31.24], [-2.49, 4.32, 30.12], [-5.08, 4.33, 28.52], [-2.49, 4.32, 27.6], [-3.75, 2.17, 26.93], [-4.92, 4.13, 25.83], [-2.48, 4.32, 25.0], [-1.24, 6.49, 39.18], [-6.22, 2.17, 38.09], [-7.47, 0.01, 37.35], [-1.24, 6.48, 36.48], [-6.23, 2.16, 35.44], [-1.24, 6.48, 33.88], [-6.23, 2.16, 32.75], [0.01, 4.32, 32.0], [-1.24, 6.48, 31.24], [-6.23, 2.16, 30.12], [-1.19, 6.57, 28.52], [-6.28, 2.19, 27.35], [-7.48, -0.01, 26.93], [-1.43, 6.54, 25.82], [-6.76, 1.49, 24.61], [-4.97, 0.01, 39.18], [-2.48, 0.01, 38.09], [-3.73, -2.15, 37.35], [-4.98, 0.01, 36.48], [-2.49, 0.01, 35.44], [-4.98, 0.0, 33.88], [-2.49, 0.01, 32.75], [-3.73, -2.15, 32.0], [-4.98, 0.0, 31.24], [-2.49, 0.0, 30.12], [-4.98, 0.01, 28.61], [-2.44, 0.02, 27.35], [-3.72, -2.15, 26.92], [-4.98, 0.01, 26.06], [-2.79, 0.8, 24.61]], "largest_force_eV_per_A": 0.054}, "run_times": ["structure search with the learned potential PET-MAD and D3 (180 atoms): 589 s on 16 vCPUs (AMD EPYC).", "r²SCAN+rVV10 potentials and edges of a bulk crystal in our DFT code (10 atoms): 5 s on 16 vCPUs (AMD EPYC).", "HSE06 band edges of a bulk crystal in our DFT code (10 atoms): 7 s on 16 vCPUs (AMD EPYC).", "r²SCAN+rVV10 relaxation of a slab in our DFT code, 3 runs (60 to 180 atoms): 66 to 505 s each on 16 vCPUs (AMD EPYC).", "r²SCAN+rVV10 single point of a slab in our DFT code, 3 runs (60 to 180 atoms): 68 to 510 s each on 16 vCPUs (AMD EPYC)."]}